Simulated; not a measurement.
{"formula": "VS4At", "space_group": "P-1", "property": "altermagnetism and spin splitting", "method": {"name": "r²SCAN+rVV10", "program": "dft", "known_error": "Its classing of a given order agreed with a second analysis for all 137 antiferromagnets in our tests, so it is as sure as the calculated order and structure."}, "notes": ["These values belong to the calculated collinear order, which may well not be the real one, and another order would have others.", "The values leave out spin–orbit coupling.", "The remaining notes are on the crystal's structure and ground state.", "Nearly all the compounds of At from which the hull is built are copies of like elements' compounds, so a missing competing phase is likelier than usual.", "Spin–orbit coupling, left out unless a result names it, is strong in At. In our r²SCAN tests it raised four astatides' formation energies by 0.2 eV per At atom, lowered KAtF₄'s by as much, and narrowed the astatides' gaps by up to 0.9 eV.", "Without a U, r²SCAN+rVV10 can turn an insulating sulfide or selenide with moments into a metal, as r²SCAN did GaV₄S₈ in our tests, though most such metals had no gap in HSE06 either.", "r²SCAN+rVV10 can give a metal moments that are too large, or that the real one lacks, and can choose the wrong order."], "structure": {"cell": {"a": 6.1, "b": 6.782, "c": 8.003, "alpha": 97.91, "beta": 102.39, "gamma": 100.49}, "sites": [["V", "2i", 0.2505, 0.0005, 0.4994], ["S", "2i", 0.0153, 0.8358, 0.6682], ["S", "2i", 0.0828, 0.2831, 0.591], ["S", "2i", 0.423, 0.9625, 0.2529], ["S", "2i", 0.475, 0.7589, 0.5877], ["At", "2i", 0.2515, 0.4624, 0.0314]], "relaxed_in": "r²SCAN+rVV10", "starting_structure": "a guess, made by putting other elements into another crystal's structure, with its cell estimated from like compounds, by learned potentials and a fit to DFT's volumes"}, "values": {"is_altermagnet": false, "largest_spin_moment_within_a_sphere_μB": 0.83}, "ground_state": {"method": "r²SCAN+rVV10", "program": "dft", "energy_above_hull_meV_per_atom": 24, "magnetic_order": "antiferromagnetic"}, "notes_on_the_results": {"notes": ["In the calculated order, spins are opposed in all of the V–V pairs at 3.05 Å. The real crystal's pattern can be another.", "It isn't an altermagnet, since an inversion takes one spin's atoms to the other's, which makes the two spins' bands the same at every k-point. None of the orders that were searched is one.", "The remaining notes are on the crystal's structure and ground state.", "Spin–orbit coupling takes the ground state's density of states at the Fermi level from 0.23 to 0.18 per eV per atom."]}}